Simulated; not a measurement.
{"property": "nucleation of a metal on a surface: a small cluster, flat against heaped", "metal": "In", "atoms": 3, "substrate": "monolayer MoTe₂", "series": ["In clusters on monolayer MoTe₂, by the number of atoms", "Clusters of 3 atoms on monolayer MoTe₂, by the metal", "Clusters of 3 In atoms, by the substrate"], "slab": "It's one free-standing layer. Its cell has 48 atoms.", "method": "Plane-wave PAW DFT, with a dipole correction, a 2×2 k-mesh and 0.03 eV of Gaussian smearing, from which the energies are extrapolated to none. r²SCAN+rVV10 (cutoff 450 eV) chose the structures. PBEsol (420 eV) and rev-vdW-DF2 (420 eV) relaxed those again wherever they give a value, with no wider search. Each of these has its own lattice constant. In the DFT code each final energy had a search for lower electronic states with collinear spins, which doesn't try every magnetic order. There is no spin–orbit, zero-point or thermal term, and no vibrations were calculated. The free atom is in each method's lowest state, which needn't be the real atom's.", "search": "The learned potentials PET-MAD-S v1.6.0 and PET-OMat-S v1.0.0 (with D3) and a third one relaxed 370 random, grown and altered starts, and any that split or came within 4.3 Å of its periodic image was dropped. r²SCAN+rVV10 at 450 eV on a 1×1 k-mesh shifted off Γ began to relax 14 of their low structures, and went on with 8, of which 3 had the full settings. A potential also chose some of the relaxations' steps, but every structure here ends on DFT's own forces (at most 0.06 eV/Å, or 0.08 in the other relaxed methods). The lone adatom was relaxed from a structure that another search had found.", "definitions": "A cluster is heaped if an atom sits on top of others, or stands over 1.2 Å above one and clearly further from the slab, so an upright one counts. Any other is called flat, and can be tilted, puckered or even three-dimensional. Either may be a saddle. One under which a bond of the slab has parted counts apart, as reacted. Reactions, alloying and defects weren't searched for. But for their difference, the energies are of the lower of flat and heaped, and a positive binding is a gain.", "known_errors": "This method missed our own marks against measurements. In r²SCAN+rVV10, dimers' binding on metals had a median error of 47% (0.09 eV; always guessing the measured median gives 34%), too strong in 6 of 14, with the right sign in 10 of 11 changes over 0.1 eV. Lone atoms' binding, nearly all on metals, had a median error of 26% (0.53 eV; always guessing the measured median gives 15%), too strong in 21 of 26, with the right sign in 48 of 62 changes over 0.1 eV. Whether the flat cluster of six is the lower gave the observed wetting in 50 of 59 pairs, and wrongly said 'wets' in 9 and 'does not wet' in 0, while guessing that metals alone are wetted gets 50. No nitride, silica or passivated face was among these. A search of twice the effort from another seed, on 25 random pairs of this sort, ended over 0.1 eV lower for 8 of 129 structures and as much higher for 1 (by at most 1.2 eV, or 11% of that one's binding against free atoms). It found 6 forms that the first hadn't, and missed 3. With a denser mesh (and a metal one layer thicker) or a wider sheet, the binding per atom of 12 clusters of four against free atoms moved by at most 0.09 eV (2%). Heaped less flat moved by at most 0.11 eV (10% of its mean size), but for one case whose new search missed the lowest heap, by 2.0 eV.", "doubts": ["Some of these results are doubtful; see the notes after them."], "energies_eV": {"heaped less flat, for the whole cluster (positive if flat is lower)": {"r²SCAN+rVV10": 0.4, "PBEsol": 0.42}, "binding per atom, against lone adatoms": {"r²SCAN+rVV10": 0.25, "PBEsol": 0.35, "rev-vdW-DF2": 0.31}, "binding of the last atom, against a lone adatom": {"r²SCAN+rVV10": 0.55, "PBEsol": 0.67, "rev-vdW-DF2": 0.6}, "binding per atom, against free atoms": {"r²SCAN+rVV10": 1.56, "PBEsol": 1.64, "rev-vdW-DF2": 1.5}}, "agreement_on_the_sign": {"heaped less flat, for the whole cluster (positive if flat is lower)": "all 2 methods agree", "binding per atom, against lone adatoms": "all 3 methods agree"}, "changes_of_form": ["In rev-vdW-DF2 the heaped cluster became flat."], "structures_in_r²SCAN+rVV10": {"surface_cell_ang": [[14.16, 0.0], [7.08, 12.26]], "flat": {"shape": "planar", "raised_atoms": 0, "distances_between_neighbours_ang": [3.07, 3.07], "each_atom's_nearest_in_the_slab_ang": ["Te 3.21", "Te 2.94", "Te 3.21"], "heights_over_the_clean_slab's_highest_atom_but_H_ang": [2.69, 2.84, 2.68], "largest_move_of_a_slab_atom_but_H_ang": 0.06, "bader_charge_e": 0.58, "atoms'_Hirshfeld_moments_muB": [0.1, 0.3, 0.1], "moment_of_the_cell_muB": 1.0, "highest_filled_and_lowest_empty_level_on_the_mesh_from_the_vacuum_eV": [-3.84, -3.56], "binding_within_the_cluster_lifted_off_and_frozen_eV": 2.8, "binding_of_that_frozen_cluster_to_the_slab_eV": 1.89, "distance_to_its_periodic_image_ang": 8.4, "atoms_from_its_middle_ang": ["In -1.13 -2.66 -0.05", "In -0.63 0.36 0.10", "In 1.76 2.30 -0.06"], "nearest_slab_atoms_ang": ["Te -1.08 0.63 -2.79", "Te -2.83 -2.42 -2.76", "Te 0.69 3.68 -2.75", "Te 2.47 0.62 -2.74", "Te 0.71 -2.43 -2.74"]}, "heaped": {"shape": "planar", "raised_atoms": 1, "distances_between_neighbours_ang": [2.99, 3.01, 3.4], "each_atom's_nearest_in_the_slab_ang": ["Te 5.03", "Te 3.21", "Te 3.18, Te 3.40, Te 3.62"], "heights_over_the_clean_slab's_highest_atom_but_H_ang": [4.76, 2.69, 2.68], "largest_move_of_a_slab_atom_but_H_ang": 0.04, "bader_charge_e": 0.44, "atoms'_Hirshfeld_moments_muB": [0.8, 0.6, 0.6], "moment_of_the_cell_muB": 3.0, "highest_filled_and_lowest_empty_level_on_the_mesh_from_the_vacuum_eV": [-4.07, -3.65], "binding_within_the_cluster_lifted_off_and_frozen_eV": 3.13, "binding_of_that_frozen_cluster_to_the_slab_eV": 1.15, "distance_to_its_periodic_image_ang": 11.3, "atoms_from_its_middle_ang": ["In -0.88 -0.01 1.39", "In 0.44 -1.70 -0.69", "In 0.44 1.71 -0.70"], "nearest_slab_atoms_ang": ["Te 0.68 0.02 -3.39", "Te -1.11 -3.04 -3.37", "Te -1.10 3.10 -3.38", "Te 2.45 -3.03 -3.36", "Te 2.44 3.10 -3.37"]}}, "lone_adatom": {"binding_against_the_free_atom_eV": {"r²SCAN+rVV10": 1.31, "PBEsol": 1.29, "rev-vdW-DF2": 1.18}, "in_r²SCAN+rVV10": {"each_atom's_nearest_in_the_slab_ang": ["Te 3.12, Te 3.13, Te 3.21"], "heights_over_the_clean_slab's_highest_atom_but_H_ang": [2.33], "largest_move_of_a_slab_atom_but_H_ang": 0.19, "bader_charge_e": 0.54, "atoms'_Hirshfeld_moments_muB": [0.0], "moment_of_the_cell_muB": 1.0, "highest_filled_and_lowest_empty_level_on_the_mesh_from_the_vacuum_eV": [-3.82, -3.43]}}, "free_atom's_unpaired_electrons": {"r²SCAN+rVV10": 1.0, "PBEsol": 1.0, "rev-vdW-DF2": 1.0, "HSE06+D3(BJ)": 1.0}, "clean_slab_in_r²SCAN+rVV10": {"band_edges_from_the_vacuum_on_a_3x3_mesh_through_Gamma_eV": [-5.07, -3.9]}, "other_runs": "Those of the lone adatom, the clean slab and the other references are in this pair's record of two atoms, and each smaller cluster's in its own.", "notes_on_the_results": {"doubts": ["The program questioned the state or energy of the lone adatom in HSE06+D3(BJ) (dispersion_reference_change) and the flat cluster of 2 in HSE06+D3(BJ) (dispersion_reference_change)."]}, "run_times": ["relaxations with a learned potential, and not DFT, 4 runs (51 atoms): 1 to 11 s each on one shared H100.", "search for a cluster's structures on the learned potential PET-MAD-S v1.6.0 (51 atoms): 124 s on 8 vCPUs (Intel Xeon).", "search for a cluster's structures on the learned potential PET-OMat-S v1.0.0 (51 atoms): 122 s on 8 vCPUs (AMD EPYC).", "r²SCAN+rVV10 points of a first look at a cluster, in the DFT code, 6 runs (51 atoms): 11 to 18 s each on one H100.", "r²SCAN+rVV10 points of a first look at a cluster (first steps chosen on PET-MAD-S v1.6.0, corrected to them), in the DFT code, 3 runs (51 atoms): 19 to 21 s each on one H100.", "r²SCAN+rVV10 points of a first look at a cluster (first steps chosen on PET-OMat-S v1.0.0, corrected to them), in the DFT code, 5 runs (51 atoms): 16 to 21 s each on one H100.", "r²SCAN+rVV10 points that relax a cluster (first steps chosen on PET-OMat-S v1.0.0, corrected to them), in the DFT code, 4 runs (51 atoms): 26 to 42 s each on one H100.", "r²SCAN+rVV10 points that relax a cluster (first steps chosen on PET-MAD-S v1.6.0, corrected to them), in the DFT code (51 atoms): 21 s on one H100.", "r²SCAN+rVV10 points that relax a cluster, in the DFT code, 2 runs (51 atoms): 13 to 14 s each on one H100.", "r²SCAN+rVV10 points that relax a cluster, with the search for lower states (first steps chosen on PET-OMat-S v1.0.0, corrected to them), in the DFT code, 2 runs (51 atoms): 29 to 58 s each on one H100.", "r²SCAN+rVV10 points that relax a cluster, with the search for lower states (first steps chosen on PET-MAD-S v1.6.0, corrected to them), in the DFT code (51 atoms): 41 s on one H100.", "PBEsol points that relax a cluster, with the search for lower states (first steps chosen on PET-MAD-S v1.6.0, corrected to them), in the DFT code (51 atoms): 23 s on one H100.", "rev-vdW-DF2 points that relax a cluster, with the search for lower states (first steps chosen on PET-MAD-S v1.6.0, corrected to them), in the DFT code (51 atoms): 32 s on one H100.", "r²SCAN+rVV10 single points of a cluster lifted off its slab, with the search for lower states, in the DFT code, 2 runs (3 atoms): 11 to 13 s each on one H100.", "PBEsol points that relax a cluster, with the search for lower states (first steps chosen on PET-OMat-S v1.0.0, corrected to them), in the DFT code (51 atoms): 32 s on one H100.", "rev-vdW-DF2 points that relax a cluster, with the search for lower states (first steps chosen on PET-OMat-S v1.0.0, corrected to them), in the DFT code (51 atoms): 49 s on one H100."]}